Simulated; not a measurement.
{"material": "F-43m InP(110) on I-42d CuAlTe₂(110)", "family": "junctions of semiconductors and insulators", "design": {"substrate": "CuAlTe2", "film": "InP", "fit": 1}, "method": "One abrupt interface between two stoichiometric slabs in vacuum, at 0 K, with the film strained to the substrate. Indices are on the axes of each space group's standard setting. Each crystal was relaxed beforehand in r²SCAN+rVV10 in VASP. The learned potential PET-MAD ranked its faces and endings, and with D3 chose the arrangement, and but for magnetic metals and some other magnets set the film's thinning and inner displacements and each slab's far face, which DFT holds as they are. r²SCAN+rVV10 in our DFT code (PAW, 480 eV, dipole correction) relaxed up to 6 Å on each side of the interface, and the same atoms of each slab alone, for up to three pairs of endings. The values are those of the pair with the highest work of separation less the cost of its two cuts, which is the potential's less what the bare slabs gain in DFT. Band edges are those of the unstrained bulk crystals in HSE06, plus any spin–orbit shift from r²SCAN in VASP, lined up by the atoms' potentials in each slab's middle, and followed to the interface along any field there.", "check_against_measurements": {"summary": "The valence offsets were compared with published measurements on 103 pairs, whatever face was measured, and the conduction offsets on 40, many of them derived from measured gaps. They were 0.91 and 0.93 eV off (root mean square). Half of the valence offsets were within 0.38 eV, but 19 missed by over 1 eV, and the worst by 3.9 eV. Sorted afterwards, those with a face that is said to be made neutral by a partly filled plane, or with a warning of a field, did no better than predicting no change, and those with a gap of over 6 eV were about 1.2 eV off. The work and the dipole are unchecked. About a fifth of the library was added after this comparison: most of its magnets, ordered alloys and semimetals, every crystal of over 24 atoms, and those with Pr, Nd or a noble gas.", "properties": {"valence offset": {"bar": "missed, with a mean error in a change of 0.92 eV, against a bar of 0.35 and 1.76 for predicting no change", "least_change_taken_as_resolved": "0.95 eV"}, "conduction offset": {"bar": "missed, with a mean error in a change of 0.70 eV, against a bar of 0.35 and 1.42 for predicting no change", "least_change_taken_as_resolved": "0.95 eV"}}}, "known_limit": "Our DFT code often warns that a k-mesh, which is shifted off Γ, lacks the crystal's symmetry. For 107 bulk crystals with that warning, the HSE06 gaps were within 0.1 eV of VASP's. Its effect on the slabs is untested.", "warnings": ["Nothing tests how far the two crystals would react in time, or whether this interface could be grown. Other faces, endings or oxygen contents can give very different values."], "substrate": {"formula": "CuAlTe2", "space_group": "I-42d", "lattice_lengths_A": [6.017, 6.017, 11.96], "face": "(110)", "cells_in_the_ending": 1, "outer_planes_before_relaxing": "CuAlTe₂, CuAlTe₂ at 2.2 Å", "on_the_relaxed_bare_face": "each element's outermost atom lies at a depth of 0.0 Å for Te, 1.0 Å for Cu and 1.1 Å for Al", "hse06_gap_eV": 2.11, "r2scan_rvv10_gap_without_spin_orbit_coupling_eV": 1.69, "spin_orbit_coupling_included": true, "bare_ionisation_energy_eV": 5.33, "bare_electron_affinity_eV": 3.22}, "film": {"formula": "InP", "space_group": "F-43m", "lattice_lengths_A": [5.886, 5.886, 5.886], "face": "(110)", "cells_in_the_ending": 1, "outer_planes_before_relaxing": "InP, InP at 2.1 Å", "on_the_relaxed_bare_face": "each element's outermost atom lies at a depth of 0.0 Å for P and 0.6 Å for In", "note": "The lattice lengths are the unstrained crystal's, and the bare levels the strained film's.", "hse06_gap_eV": 1.38, "r2scan_rvv10_gap_without_spin_orbit_coupling_eV": 1.06, "spin_orbit_coupling_included": true, "bare_ionisation_energy_eV": 5.66, "bare_electron_affinity_eV": 4.27}, "fit": "2 cells of InP(110) on 1 of CuAlTe₂(110), with [1-12] along [1-11], in 50.9 Å² and 80 atoms; the film is strained by +2.2% and +1.6% in the plane and −1.2% along its normal", "values": {"valence_offset_eV": -0.41, "conduction_offset_eV": -1.14, "work_of_separation_J_per_m2": 1.37, "shortest_distance_across_A": 2.22, "interface_dipole_eV": -0.08, "alignment": "staggered (type II), with the lower conduction edge in InP and the higher valence edge in CuAlTe₂"}, "standard_errors": {}, "definitions": {"valence_offset_eV": "The film's valence edge less the substrate's.", "conduction_offset_eV": "The film's conduction edge less the substrate's.", "work_of_separation_J_per_m2": "The energy to part the interface into two relaxed slabs, with the film still strained.", "shortest_distance_across_A": "The shortest distance between an atom of the substrate and one of the film.", "interface_dipole_eV": "How far joining raises the film's levels against the substrate's, from where a common vacuum level puts them."}, "search": ["the learned potential PET-MAD, with D3's dispersion, relaxed 32 placings, and has a work of separation of 1.36 J/m² for this one", "CuAlTe₂ ends, before relaxing and in one cell of its face, in CuAlTe₂, CuAlTe₂ at 2.2 Å", "InP ends, before relaxing and in one cell of its face, in InP, InP at 2.1 Å"], "other_endings": [], "bonding": "shortest distance across 2.22 Å (P–Cu, the film's atom first); contacts within 1.17 times their covalent radii and 0.7 Å of both atoms' shortest: P–Cu 2.0 per nm² at 2.22 Å, P–Al 2.0 per nm² at 2.35 Å, In–Te 3.9 per nm² at 2.83–2.90 Å", "structure": {"cell_A": [[7.339, 0.0, 0.0], [-2.406, 6.934, 0.0], [0.0, 0.0, 53.76]], "symbols": "Te Cu Al Te Te Cu Al Te Te Cu Al Te Te Cu Al Te Te Cu Al Te Te Cu Al Te Te Cu Al Te Te Cu Al Te Te Cu Al Te In P In P In P In P In P In P In P In P In P In P In P In P In P In P In P In P In P In P In P In P In P In P", "substrate_atoms": 36, "positions_from_the_learned_potential_A": [[2.34, 6.09, 7.13], [6.93, 0.31, 7.83], [1.87, 3.65, 7.92], [-0.09, 2.57, 6.79], [-1.19, 6.0, 9.3], [-0.84, 3.4, 9.08], [3.65, 0.07, 9.3], [3.84, 2.68, 9.32], [0.06, 2.6, 11.38], [2.49, 3.47, 11.37], [4.92, 6.9, 11.43], [2.44, 6.05, 11.45], [3.66, 2.57, 13.5], [1.26, 6.93, 13.54], [-1.2, 3.47, 13.54], [-1.17, 6.1, 13.58], [2.5, 6.1, 15.63], [-2.41, 6.93, 15.67], [2.47, 3.47, 15.67], [-0.01, 2.57, 15.71], [-1.21, 6.04, 17.76], [-1.2, 3.47, 17.8], [1.26, 6.93, 17.8], [3.71, 2.63, 17.84], [0.05, 2.63, 19.88], [2.48, 3.46, 19.95], [4.93, 6.93, 19.92], [2.46, 6.03, 19.94], [3.67, 2.57, 22.05], [1.26, 6.92, 22.02], [6.13, 3.48, 22.02], [-1.18, 6.11, 22.09], [2.52, 6.09, 24.07], [-2.36, 6.83, 24.29], [2.55, 3.5, 24.27], [0.06, 2.52, 24.13], [3.21, 0.33, 46.33], [3.46, 2.76, 46.97], [2.34, 3.57, 44.8], [2.39, 6.14, 44.71], [3.54, 0.1, 42.64], [3.57, 2.69, 42.69], [2.35, 3.55, 40.62], [2.4, 6.14, 40.62], [3.56, 0.09, 38.56], [3.6, 2.67, 38.56], [2.35, 3.55, 36.5], [2.4, 6.14, 36.5], [3.56, 0.09, 34.45], [3.6, 2.67, 34.45], [2.35, 3.55, 32.39], [2.4, 6.14, 32.39], [3.55, 0.09, 30.36], [3.59, 2.67, 30.32], [2.33, 3.57, 28.28], [2.41, 6.15, 28.31], [3.47, 0.06, 26.34], [3.58, 2.66, 26.2], [5.68, 3.79, 46.33], [-1.41, 6.23, 46.97], [7.21, 0.1, 44.8], [-0.07, 2.67, 44.71], [6.01, 3.57, 42.64], [-1.3, 6.15, 42.69], [7.23, 0.09, 40.62], [-0.07, 2.67, 40.62], [6.02, 3.55, 38.56], [-1.27, 6.14, 38.56], [7.23, 0.09, 36.5], [-0.07, 2.67, 36.5], [6.02, 3.55, 34.45], [-1.27, 6.14, 34.45], [7.23, 0.09, 32.39], [-0.07, 2.67, 32.39], [6.02, 3.56, 30.36], [-1.28, 6.14, 30.33], [7.25, 0.07, 28.25], [-0.07, 2.65, 28.3], [5.96, 3.68, 26.38], [-1.33, 6.19, 26.15]], "relaxed_positions_A": [[2.34, 6.09, 7.13], [6.93, 0.31, 7.83], [1.87, 3.65, 7.92], [-0.09, 2.57, 6.79], [-1.19, 6.0, 9.3], [-0.84, 3.4, 9.08], [3.65, 0.07, 9.3], [3.84, 2.68, 9.32], [0.06, 2.6, 11.38], [2.49, 3.47, 11.37], [4.92, 6.9, 11.43], [2.44, 6.05, 11.45], [3.66, 2.57, 13.5], [1.26, 6.93, 13.54], [-1.2, 3.47, 13.54], [-1.17, 6.1, 13.58], [2.5, 6.1, 15.63], [-2.41, 6.93, 15.67], [2.47, 3.47, 15.67], [-0.01, 2.57, 15.71], [-1.21, 6.04, 17.76], [-1.2, 3.47, 17.8], [1.26, 6.93, 17.8], [3.71, 2.63, 17.84], [0.04, 2.63, 19.88], [2.49, 3.45, 19.95], [4.93, 6.93, 19.92], [2.46, 6.03, 19.94], [3.66, 2.56, 22.05], [1.27, 6.92, 22.01], [6.12, 3.48, 22.01], [-1.17, 6.11, 22.09], [2.52, 6.1, 24.08], [-2.36, 6.83, 24.28], [2.56, 3.5, 24.27], [0.05, 2.52, 24.14], [3.21, 0.33, 46.35], [3.46, 2.76, 46.99], [2.34, 3.57, 44.82], [2.39, 6.14, 44.73], [3.54, 0.1, 42.66], [3.57, 2.69, 42.72], [2.35, 3.55, 40.64], [2.39, 6.14, 40.64], [3.56, 0.09, 38.58], [3.6, 2.67, 38.58], [2.35, 3.55, 36.52], [2.39, 6.14, 36.52], [3.56, 0.09, 34.47], [3.6, 2.67, 34.47], [2.35, 3.55, 32.41], [2.39, 6.14, 32.41], [3.55, 0.09, 30.37], [3.59, 2.67, 30.34], [2.33, 3.57, 28.29], [2.4, 6.15, 28.33], [3.47, 0.05, 26.34], [3.58, 2.66, 26.21], [5.68, 3.79, 46.35], [-1.41, 6.23, 46.99], [7.21, 0.1, 44.82], [-0.07, 2.67, 44.73], [6.01, 3.56, 42.66], [-1.3, 6.15, 42.72], [7.23, 0.09, 40.64], [-0.07, 2.67, 40.64], [6.02, 3.55, 38.58], [-1.27, 6.14, 38.58], [7.23, 0.09, 36.52], [-0.07, 2.67, 36.52], [6.02, 3.55, 34.47], [-1.27, 6.14, 34.47], [7.23, 0.09, 32.41], [-0.07, 2.67, 32.41], [6.02, 3.56, 30.37], [-1.28, 6.14, 30.35], [7.25, 0.07, 28.26], [-0.08, 2.66, 28.32], [5.96, 3.68, 26.38], [-1.34, 6.19, 26.15]], "largest_force_eV_per_A": 0.015}, "run_times": ["structure search with the learned potential PET-MAD and D3 (80 atoms): 114 s on 16 vCPUs (Intel Xeon).", "r²SCAN+rVV10 potentials and edges of a bulk crystal in our DFT code, 2 runs (2 to 8 atoms): 8 to 13 s each on 16 vCPUs (AMD EPYC, Intel Xeon).", "HSE06 band edges of a bulk crystal in our DFT code, 2 runs (2 to 8 atoms): 17 to 19 s each on 16 vCPUs (AMD EPYC, Intel Xeon).", "r²SCAN+rVV10 relaxation of a slab in our DFT code, 3 runs (36 to 80 atoms): 36 to 83 s each on 16 vCPUs (AMD EPYC, Intel Xeon).", "r²SCAN+rVV10 single point of a slab in our DFT code, 3 runs (36 to 80 atoms): 30 to 112 s each on 16 vCPUs (AMD EPYC, Intel Xeon)."]}